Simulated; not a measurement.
{"formula": "LaY3O6", "space_group": "C2", "property": "orbital make-up of the electronic states", "method": {"name": "r²SCAN, with Löwdin's projections of the states", "program": "our DFT code", "known_error": "In our tests on 61 crystals, our DFT code and VASP agreed within 0.05 eV on a centre and 1 point on a share nine times in ten, but another choice of orbitals often changes a share by 10 to 60% of itself, and typically moves a centre by 0.1 eV, or by 0.3 for an early metal's d and 0.7 for a metal's p."}, "notes": ["Our DFT code projects the states on free atoms' orbitals, made orthogonal by Löwdin's method, and our own script averages over energy, so counts and shares are approximate.", "A shell's centre is the mean energy of the middle 80% of its filled states, over all its element's atoms, and its marks are the means around their 10% and 90% points. Its count includes its share of the bonds, so a formally empty shell has one too.", "What a shell has below the lowest energy that is counted, as in the 2s bands of N, O and F, is left out, so its count can be short.", "Energies are from the valence-band top, and states are counted down to −12 eV. A shell may have gaps between its marks, so its centre is a mean and needn't be a level. Weight in a distant band can pull a mark far out, and the centre too.", "The shares of the highest filled and the lowest empty state are means over any states that are degenerate with them. Those within 0.3 eV can differ, since a flatter band nearby can outweigh that state.", "The d shells of La and Y are wide enough to take in part of the neighbours' states, so their weight in the filled states can be too high.", "The f shell of La is empty in the free atom, so its count is mixed in from other states, and its weight in the filled states depends much on the projection.", "r²SCAN puts the empty f levels of La too low, so their share of the lowest empty states can be too high.", "The remaining notes are on the crystal's structure and ground state.", "The gap in r²SCAN is typically 20 to 30% too narrow, by our tests."], "caution": "Some of these results are doubtful; see the notes after them.", "structure": {"cell": {"a": 15.293, "b": 10.789, "c": 10.785, "beta": 134.85}, "sites": [["La", "2a", 0, 0, 0], ["La", "2a", 0, 0.4939, 0], ["La", "4c", 0.03, 0.7764, 0.2831], ["Y", "2b", 0, 0.0609, 0.5], ["Y", "2b", 0, 0.5543, 0.5], ["Y", "4c", 0.0344, 0.2758, 0.7812], ["Y", "4c", 0.2415, 0.2789, 0.7386], ["Y", "4c", 0.2485, 0.5261, 0.9667], ["Y", "4c", 0.2487, 0.0262, 0.5339], ["Y", "4c", 0.2497, 0.2742, 0.249], ["O", "4c", 0.1056, 0.4049, 0.7045], ["O", "4c", 0.114, 0.1517, 0.0087], ["O", "4c", 0.1152, 0.1755, 0.4747], ["O", "4c", 0.1156, 0.9096, 0.5266], ["O", "4c", 0.1232, 0.3699, 0.2684], ["O", "4c", 0.1227, 0.6482, 0.2189], ["O", "4c", 0.123, 0.6698, 0.7568], ["O", "4c", 0.1317, 0.8761, 0.993], ["O", "4c", 0.1519, 0.1361, 0.7811], ["O", "4c", 0.1534, 0.6302, 0.5256], ["O", "4c", 0.1565, 0.4112, 0.0219], ["O", "4c", 0.1591, 0.9171, 0.2917]], "relaxed_in": "r²SCAN", "starting_structure": "a guess, made by putting other elements into another crystal's structure, and relaxing or resizing it with learned potentials"}, "values": {"filled_shells": {"La 5d": {"electrons_per_atom": 1.2, "centre_eV": -1.91, "lower_mark_eV": -2.7, "upper_mark_eV": -0.8}, "La 4f": {"electrons_per_atom": 0.2, "centre_eV": -0.98, "lower_mark_eV": -2.2, "upper_mark_eV": -0.2}, "Y 4d": {"electrons_per_atom": 1.2, "centre_eV": -1.89, "lower_mark_eV": -2.7, "upper_mark_eV": -0.8}, "O 2p": {"electrons_per_atom": 4.9, "centre_eV": -1.37, "lower_mark_eV": -2.5, "upper_mark_eV": -0.3}}, "shares_within_0.3_eV_of_the_valence_band_top_percent": {"O 2p": 91, "Y 4d": 2, "La 4f": 2, "La 5d": 1, "the rest": 4}, "shares_within_0.3_eV_of_the_conduction_band_bottom_percent": {"Y 4d": 20, "La 5d": 9, "O 2p": 9, "La 4f": 8, "the rest": 54}, "shares_of_the_highest_filled_state_percent": {"O 2p": 91, "La 4f": 2, "Y 4d": 2, "La 5d": 1, "the rest": 5}, "shares_of_the_lowest_empty_state_percent": {"Y 4d": 17, "La 5d": 7, "La 4f": 7, "O 2p": 6, "the rest": 62}}, "ground_state": {"method": "r²SCAN", "program": "our DFT code", "energy_above_hull_meV_per_atom": 22, "magnetic_order": "none"}, "notes_on_the_results": {"notes": ["The rest of the states lies in shells that aren't named, such as most elements' outer s, or in no orbital, as between the atoms. At the conduction-band bottom it is so large that the named shells are a poor description. Most metals' empty p shells aren't projected on, so their neighbours' counts and shares take in part of that weight."]}, "run_times": {"this_property": ["Our DFT code, r²SCAN single point with density of states (40 atoms, 4×4×4 k-mesh, 8×8×8 k-mesh for the density of states): 5.1 min on 16 vCPUs (AMD EPYC)."]}}